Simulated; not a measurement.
{"formula": "K3ZrS3", "space_group": "C2/m", "property": "band gap", "method": {"name": "HSE06, without phonons or spin–orbit coupling, but for the values that name the coupling", "program": "dft", "known_error": "In our tests on 27 semiconductors to which it gave under 1 eV, HSE06 missed the measured gap by 0.2 eV on average."}, "notes": ["Coordinates of k are in the reciprocal axes of the conventional cell."], "structure": {"cell": {"a": 8.619, "b": 13.035, "c": 7.673, "beta": 101.61}, "sites": [["K", "4g", 0, 0.1722, 0], ["K", "4h", 0, 0.2635, 0.5], ["K", "4i", 0.3889, 0, 0.1425], ["Zr", "4i", 0.1697, 0, 0.6381], ["S", "4i", 0.1027, 0, 0.3034], ["S", "8j", 0.1993, 0.348, 0.2232]], "relaxed_in": "r²SCAN+rVV10", "starting_structure": "a guess, made by putting other elements into a known structure and scaling its cell"}, "values": {"band_gap_eV": 0.93, "gap_type": "indirect", "valence_top_at": "zone-boundary point k = (0.5, 0.5, 0)", "conduction_bottom_at": "Γ", "least_direct_gap_eV": 1.15, "least_direct_gap_at": "Γ", "band_gap_with_spin_orbit_eV": 0.93}, "ground_state": {"method": "r²SCAN+rVV10", "program": "dft", "energy_above_hull_meV_per_atom": 56, "band_gap_eV": 0.57, "magnetic_order": "none"}, "notes_on_the_results": {"notes": ["Spin–orbit coupling doesn't change the gap in r²SCAN on this structure, and so is taken not to change HSE06's."]}, "run_times": {"this_property": ["HSE06 single point with band energies (14 atoms, 36 k-points, bands at 5 k-points): 24 s on 32 vCPUs (Intel Xeon).", "r²SCAN single point (14 atoms, 3×3×3 k-mesh): 12 s on 4 vCPUs (Intel Xeon).", "r²SCAN single point (14 atoms, 96 k-points): 10 s on 16 vCPUs (Intel Xeon).", "r²SCAN single point with band energies, 2 runs (14 atoms, 60 k-points): 7 s (bands at 34 k-points) and 13 s (bands at 95 k-points) on 16 vCPUs (Intel Xeon).", "r²SCAN+SOC single point with band energies (14 atoms, 36 k-points, with a search for the band edges over many further k-points): 38 s on 16 vCPUs (Intel Xeon).", "Together these used 32 vCPU-minutes.", "Of these, the runs added for a study of the band edges with spin–orbit coupling (methods run: r²SCAN, r²SCAN+SOC) used 19 vCPU-minutes.", "A calculation may also rest on runs that weren't added for it."]}}